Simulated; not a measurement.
{"film": "amorphous In–Ga oxide (In:Ga = 3:1)", "defect": "one Cl in place of an O", "series": "Cl atoms in place of O in amorphous In–Ga oxide (In:Ga = 3:1), from site to site", "method": "Plane-wave PAW DFT in our DFT code, at the one k-point (¼, ¼, ¼) and at the film's own fixed lattice. r²SCAN found the structures, with the middle of a smooth cutoff at 330 eV in the searches and then at 540 eV. HSE06, DD-PBE0 and HISS are single points at those structures, at 510 eV. DD-PBE0 has 1/ε∞ = 0.255 of exact exchange, by the film's calculated ε∞, and HISS is a double range-separated hybrid. An even number of electrons was relaxed without spin, and then tested for a lower magnetic state in r²SCAN, but not in the hybrids. \"HSE06, relaxed\" is no single point, but has each structure converged again in HSE06. At each charge DFT relaxed starting structures about the site. Where a first round of those gave a form of the wanted sort, with an even number of electrons, a learned potential proposed more. The lowest form of that sort was taken, which needn't be the lowest in the cell. Where hops were searched, it then settled, step by step, into any lower minimum that it reaches with its charge kept, either over less than 0.2 eV or, if that minimum is no hop away, by a way no higher than its lowest hop. The film wasn't annealed about it. At +1 it's the ion Cl⁻ at the chosen O's site, or within 2.5 Å of it. At −1, r²SCAN searched for a form that traps two further electrons on metals, of which one lies within 4.2 Å of that site or of the ion. Where there is none, or the level (+1/−1) lies over the conduction edge, it's a shallow donor as far as this search shows, and any such trap is at most metastable. Its starts had the ion at or beside its site, so that form and level are for an ion that has had no time to diffuse away. Parting into a neutral vacancy and a distant ion is often lower, and is estimated apart, where both were calculated. That adds the vacancy's formation energy to that of the added ion that is its cell's lowest in r²SCAN, with no interaction or barrier. Charge 0 wasn't searched, since all three traps of one electron that we tested gave it to the band in a larger cell. A hop moves the defect by over 1.5 Å, or changes which anions are bonded to each other. It keeps its charge all the way, and in r²SCAN has a barrier back of at least 0.15 eV. Ways on which the charge leaves for a band weren't aimed at, and don't count. A move of under 2.5 Å counts only if the ion both loses a metal and gains one. Changing places with an O was hardly searched. A hop may only cross the void that it's in, and leaving that can take several times as much, so the lowest doesn't show how mobile it is. Its hops were aimed at places between the film's atoms. Most leave its own site vacant, though an O may move in. Those by way of a second vacancy, which may be far lower, weren't searched. A hop's barrier is r²SCAN's highest saddle over the start, with no zero-point energy or correction for images. Where it has several, those within 0.1 eV of that one were tested too, and some lower ones, as where its prefactor is large. Its rate adds the waiting time over any of them that lengthens the wait by a quarter or more in some method. An untested one may still be the slowest. A rate is along that one way, and counts no time in any minimum but the start. A hop's end may fall further. A single hop may be undone, so these aren't the activation energies of diffusion. Climbing-image nudged elastic bands (NEBs) ran towards the likeliest neighbouring minima. A saddle was sought at each hump, and any that converged was relaxed down both sides, until saddles, or NEBs with no hump, joined the two ends, or a few rounds had run. The lowest hops found are given, with each sort of end in turn. Rates are from harmonic transition-state theory with quantum modes and no thermal expansion, times Skodje and Truhlar's tunnelling factor for a parabolic barrier. A prefactor is one saddle's rate divided by exp(−barrier/kT), so it includes the zero-point energy, which the barrier leaves out. Every method's rate has r²SCAN's prefactor, in which any other mode within 15 cm⁻¹ of zero counts as 15. The modes are the whole cell's, at the lower cutoff. Structures and charges are r²SCAN's. A way that was still unjoined after a few rounds of NEBs was dropped, unless those put it under every joined hop, in which case more were run. In, Ga and Zn count as bonded to O, F or N within 2.65, 2.35 and 2.5 Å, and to Cl within 0.35 more. Two anions are bonded within 2.1 Å, or 2.3 with Cl. A metal's count of O leaves out an added O₂. Its bond to O is broken or made if it passes that length by 0.15 Å on both sides.", "film's_making": "The film is modelled by 8 cubic, periodic and stoichiometric cells of 180 atoms, with no surface and no hydrogen of their own. A learned potential cooled each from a melt, at 10 K/ps from 1,900 to 700 K, at no pressure. r²SCAN relaxed the cells to zero pressure, though a cube keeps a shear stress of about 1 GPa, and aged them: it put a vacancy (neutral, and +2) or a proton at each O, or a hydride beside each metal atom, relaxed, undid that and relaxed again, and kept any form that was over 0.04 eV lower with no O–O or metal–metal bond. A wider search can still find lower ones. A sputtered or ALD film isn't made so, and its structure may differ.", "known_errors": "At 14 sites of seven such defects in two compositions, r²SCAN's search was repeated with about twice the starts and paths. Two, of F and Cl in an O's place, found lower starts and hadn't ended. Of the others' 14 lowest barriers, eight stayed within 0.05 eV, and six fell, by 3 to 23%, so a lower hop is often missed. Converged again in cells four times as large, in r²SCAN at the lower cutoff, 13 barriers moved by 0.06 eV (root mean square; 4% of their mean), and one of them by about 20%. Another, which moves 26 atoms, didn't converge there. At the same structures, 94 r²SCAN barriers, none of them O₂'s, differed in VASP by 0.05 eV (root mean square; 4% of their mean), and the oxide ion's by 9%. Against the RPA at the same structures, 131 barriers of F, Cl, N₂ and the oxide ion differed by 8% in r²SCAN, 4% in HSE06, 5% in DD-PBE0 and 14% in HISS (root mean squares, over their mean of 1.3 eV). These defects' prefactors weren't tested, and nor was the harmonic approximation.", "lab_check": "We know of no measured barrier or rate that is surely this defect's, so these values are unchecked.", "cell": {"atoms": "In54 Ga18 O108", "side_Å": 13.28, "film's_density_g/cm³": 6.51}, "site": "cell 6, site 172 (In3Ga), an O that was chosen at random, apart from its cell's others", "charges": [{"charge": "+1", "start": {"it_is": "a chloride ion", "its_anions": [{"atom": "Cl", "its_metals_(and_how_many_O_each_has)": "In at 2.44 Å (5 O), Ga at 2.55 Å (5 O), In at 2.60 Å (5 O), In at 2.81 Å (5 O), In at 2.86 Å (6 O)", "Bader_charge_e": -0.67}]}, "search": "18 relaxations at neighbouring places, 30 NEBs and 25 saddles, some of which may be the same", "hops": [{"hop": "Cl moves to another place", "its_move_Å": 2.72, "its_metals": {"kept": "In2", "lost": "In2Ga", "gained": "In"}, "from_its_site_at_the_start_and_the_end_Å": [0.7, 2.5], "an_O_ends_within_1_Å_of_where_it_was": false, "saddles_on_the_way": 2, "film's_change": {"furthest_move": "Cl by 2.72 Å", "move_over_0.5_Å": "1 Cl, 10 O and 5 In", "bonds_broken": "9 In–O and 1 Ga–O", "bonds_made": "11 In–O"}, "saddle": {"its_unstable_mode_moves_most": "O", "its_anions": [{"atom": "Cl", "its_metals_(and_how_many_O_each_has)": "In at 2.36 Å (4 O), In at 2.48 Å (5 O), In at 2.77 Å (5 O)", "Bader_charge_e": -0.63}], "moving_O's_metals": "Ga at 1.88 Å (4 O), In at 2.08 Å (5 O), In at 2.16 Å (6 O)", "atoms_within_3.5_Å_of_the_moving_O_xyz": "O 0.00 0.00 0.00; Ga -1.46 -1.17 -0.23; In 1.85 -0.95 -0.12; In 0.77 1.98 0.38; O -0.64 -2.34 0.99; O -1.01 2.42 -0.84; O -2.86 0.00 -0.52; O 1.99 -0.73 1.98; O -0.60 2.06 1.97; In -2.30 1.64 0.71; O 2.72 1.10 0.10; In 0.07 -1.18 2.72; O -1.09 -2.22 -1.70; O 0.89 1.23 -2.75", "imaginary_wavenumber_cm⁻¹": 42}, "end": {"it_is": "a chloride ion", "its_anions": [{"atom": "Cl", "its_metals_(and_how_many_O_each_has)": "In at 2.41 Å (4 O), In at 2.55 Å (4 O), In at 2.86 Å (5 O)", "Bader_charge_e": -0.6}]}, "end_over_the_start_eV": {"r²SCAN": 0.26, "HSE06": 0.16, "DD-PBE0": 0.15, "HISS": 0.03, "HSE06, relaxed": 0.13}, "barrier_eV": {"r²SCAN": 1.1, "HSE06": 0.87}, "barrier's_range_across_methods": {"eV": 0.47, "percent_of_their_mean": 54}, "zero-point_change_eV": 0.07, "other_saddles_that_slow_it": [{"over_r²SCAN's_highest_eV": {"r²SCAN": -0.05, "HSE06": 0.09, "DD-PBE0": 0.1, "HISS": 0.28}, "imaginary_wavenumber_cm⁻¹": 61, "zero-point_change_eV": 0.03, "prefactor_THz": {"100 °C": 0.32, "250 °C": 0.38, "400 °C": 0.4}}], "rates": {"100 °C": {"prefactor_THz": 0.38, "log10_of_the_rate_per_second": {"r²SCAN": -3.3, "HSE06": -1.5, "DD-PBE0": -1.5, "HISS": -0.9}, "range_in_decades": 2.5}, "250 °C": {"prefactor_THz": 0.58, "log10_of_the_rate_per_second": {"r²SCAN": 1.0, "HSE06": 2.3, "DD-PBE0": 2.3, "HISS": 2.8}, "range_in_decades": 1.8}, "400 °C": {"prefactor_THz": 0.69, "log10_of_the_rate_per_second": {"r²SCAN": 3.4, "HSE06": 4.3, "DD-PBE0": 4.4, "HISS": 4.8}, "range_in_decades": 1.4}}, "notes": ["At the saddle, relaxing in HSE06 led to another structure, with a move of 0.8 Å, so that has no value.", "Its rates count the other saddle given too, while the barrier and the prefactor beside them are those of r²SCAN's highest alone. A height over it is from single points at both saddles, as the search left them, with spin tested only at a narrow gap.", "Much of the cell rearranges on the way, so its barrier and prefactor may depend strongly on the cell's size."]}], "barriers_of_the_other_hops_that_were_found,_in_r²SCAN_at_the_lower_cutoff_eV": [1.4, 2.0, 2.4, 3.43], "notes": ["r²SCAN's search also met a minimum 0.60 eV under the start, with the defect 5.1 Å away and 5 of the atoms moved by over 0.5 Å."]}], "note_on_the_runs": "A run of rough relaxations has up to four, with the time of all and the steps of the longest.", "run_times": ["rough r²SCAN relaxations of a search, in our DFT code, 5 runs (180 atoms): 612 to 1,311 s each on 4 vCPUs (AMD EPYC, Intel Xeon).", "rough r²SCAN bands, with their saddles and descents, in our DFT code, 30 runs (180 atoms): 376 to 6,101 s each on 4 vCPUs (AMD EPYC, Intel Xeon).", "r²SCAN saddle search and single point, in our DFT code (180 atoms): 254 s on 8 vCPUs (AMD EPYC).", "single points in HSE06, DD-PBE0, HISS, with the search for lower states, in our DFT code, 2 runs (180 atoms): 40 to 41 s each on one H100.", "HSE06 saddle search and single point, in our DFT code (180 atoms): 74 s on one H100.", "r²SCAN relaxation and single point, in our DFT code (180 atoms): 214 s on 8 vCPUs (AMD EPYC).", "HSE06 relaxation and single point, in our DFT code (180 atoms): 23 s on one H100.", "the whole cell's rough r²SCAN force constants, by finite differences, in our DFT code, 3 runs (180 atoms): 208 to 213 s each on one H100.", "single points in r²SCAN, HSE06, DD-PBE0, HISS, with the search for lower states, in our DFT code, 2 runs (180 atoms): 43 to 47 s each on one H100."]}